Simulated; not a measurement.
{"series": "Diffusion of the Al vacancy along interfaces of IrAl (CsCl type)", "what_changes": "the liner or cap", "about": "These values are gathered from the members' own records, and the series may have further members that aren't given here. A pair of members is compared in the methods that have both. The methods disagree on it if two put it in opposite orders, each by more than any stated margin, and it's otherwise too close to tell if one is within that margin. Signs are counted likewise. A percentage is null where the mean size is within the margin. Agreement between methods doesn't show that they're right.", "quantities": [{"quantity": "migration barrier in the easiest direction, in eV", "methods_and_checks": ["r²SCAN forms and saddles in the DFT code, from a learned potential's search, with the other methods as single points on those structures, scaled to their own lattices. They're at 0 K, with one defect in a small periodic cell. Each migration barrier counts from the lowest state in its own cell, so an interface that binds the mover can have a higher one than the crystal and still carry more. A migration barrier leaves out the cost of forming the defect. Antisites weren't sought beside a guest, while one of the host's own defects stands for any small group that was found with that atom less or more. Guests weren't tried inside the liner or cap. This sort missed its lab check, of activation energies along wires' interfaces. Differences between liners or caps were off by 0.39 eV, or 128% of their measured size. Real liners and caps are often amorphous, and ours are crystals."], "members": [{"member": "coincidence interface of IrAl(110) with O-terminated α-quartz SiO2(0001)", "note": "The clean interface already has Ir on sites of the crystal's Al (1.3 to 1.4 Å from the plane). Sites here are named by their atoms in the clean cell. So a guest or vacancy in such an atom's place is really on the other sublattice, and its binding includes that antisite's removal, while the other element in its place restores the crystal's order.", "r²SCAN": 2.08, "PBEsol": 2.15, "RPBE": 1.93}, {"member": "coincidence interface of IrAl(110) with Ta-terminated WC-type TaN(0001)", "note": "Its vacancy lies about as far above the perfect crystal's in the second layer as in the first, for a reason that we haven't traced.", "r²SCAN": 2.01, "PBEsol": 1.92, "RPBE": 1.73}], "agreement": {"margin": 0.05, "all methods": {"on_each_member's_sign": {"agree": 2, "disagree": 0}, "on_each_pair's_order": {"agree": 1, "disagree": 0}}, "PBEsol against r²SCAN": {"on_each_member's_sign": {"agree": 2, "disagree": 0}, "on_each_pair's_order": {"agree": 1, "disagree": 0}, "mean_difference": -0.01, "mean_absolute_difference_as_percent_of_the_mean_size": 3.9, "mean_absolute_difference_in_changes_between_members_as_percent_of_their_mean_size": 228.6}, "RPBE against r²SCAN": {"on_each_member's_sign": {"agree": 2, "disagree": 0}, "on_each_pair's_order": {"agree": 1, "disagree": 0}, "mean_difference": -0.215, "mean_absolute_difference_as_percent_of_the_mean_size": 10.5, "mean_absolute_difference_in_changes_between_members_as_percent_of_their_mean_size": 185.7}}}, {"quantity": "segregation energy of the lowest state, in eV (negative where it's bound)", "methods_and_checks": ["r²SCAN forms and saddles in the DFT code, from a learned potential's search, with the other methods as single points on those structures, scaled to their own lattices. They're at 0 K, with one defect in a small periodic cell. Each migration barrier counts from the lowest state in its own cell, so an interface that binds the mover can have a higher one than the crystal and still carry more. A migration barrier leaves out the cost of forming the defect. Antisites weren't sought beside a guest, while one of the host's own defects stands for any small group that was found with that atom less or more. Guests weren't tried inside the liner or cap. This sort missed its lab check, of activation energies along wires' interfaces. Differences between liners or caps were off by 0.39 eV, or 128% of their measured size. Real liners and caps are often amorphous, and ours are crystals. "], "members": [{"member": "coincidence interface of IrAl(110) with O-terminated α-quartz SiO2(0001)", "note": "The clean interface already has Ir on sites of the crystal's Al (1.3 to 1.4 Å from the plane). Sites here are named by their atoms in the clean cell. So a guest or vacancy in such an atom's place is really on the other sublattice, and its binding includes that antisite's removal, while the other element in its place restores the crystal's order.", "r²SCAN": 1.68, "PBEsol": 1.51, "RPBE": 1.43}, {"member": "coincidence interface of IrAl(110) with Ta-terminated WC-type TaN(0001)", "note": "Its vacancy lies about as far above the perfect crystal's in the second layer as in the first, for a reason that we haven't traced.", "r²SCAN": 0.97, "PBEsol": 0.87, "RPBE": 0.83}], "agreement": {"margin": 0.05, "all methods": {"on_each_member's_sign": {"agree": 2, "disagree": 0}, "on_each_pair's_order": {"agree": 1, "disagree": 0}}, "PBEsol against r²SCAN": {"on_each_member's_sign": {"agree": 2, "disagree": 0}, "on_each_pair's_order": {"agree": 1, "disagree": 0}, "mean_difference": -0.135, "mean_absolute_difference_as_percent_of_the_mean_size": 10.2, "mean_absolute_difference_in_changes_between_members_as_percent_of_their_mean_size": 9.9}, "RPBE against r²SCAN": {"on_each_member's_sign": {"agree": 2, "disagree": 0}, "on_each_pair's_order": {"agree": 1, "disagree": 0}, "mean_difference": -0.195, "mean_absolute_difference_as_percent_of_the_mean_size": 14.7, "mean_absolute_difference_in_changes_between_members_as_percent_of_their_mean_size": 15.5}}}, {"quantity": "migration barrier in the easiest direction less the perfect crystal's, in eV", "methods_and_checks": ["r²SCAN forms and saddles in the DFT code, from a learned potential's search, with the other methods as single points on those structures, scaled to their own lattices. They're at 0 K, with one defect in a small periodic cell. Each migration barrier counts from the lowest state in its own cell, so an interface that binds the mover can have a higher one than the crystal and still carry more. A migration barrier leaves out the cost of forming the defect. Antisites weren't sought beside a guest, while one of the host's own defects stands for any small group that was found with that atom less or more. Guests weren't tried inside the liner or cap. This sort missed its lab check, of activation energies along wires' interfaces. Differences between liners or caps were off by 0.39 eV, or 128% of their measured size. Real liners and caps are often amorphous, and ours are crystals."], "members": [{"member": "coincidence interface of IrAl(110) with O-terminated α-quartz SiO2(0001)", "note": "The clean interface already has Ir on sites of the crystal's Al (1.3 to 1.4 Å from the plane). Sites here are named by their atoms in the clean cell. So a guest or vacancy in such an atom's place is really on the other sublattice, and its binding includes that antisite's removal, while the other element in its place restores the crystal's order.", "r²SCAN": -0.43, "PBEsol": -0.3, "RPBE": -0.29}, {"member": "coincidence interface of IrAl(110) with Ta-terminated WC-type TaN(0001)", "note": "Its vacancy lies about as far above the perfect crystal's in the second layer as in the first, for a reason that we haven't traced.", "r²SCAN": -0.5, "PBEsol": -0.54, "RPBE": -0.49}], "agreement": {"margin": 0.05, "all methods": {"on_each_member's_sign": {"agree": 2, "disagree": 0}, "on_each_pair's_order": {"agree": 1, "disagree": 0}}, "PBEsol against r²SCAN": {"on_each_member's_sign": {"agree": 2, "disagree": 0}, "on_each_pair's_order": {"agree": 1, "disagree": 0}, "mean_difference": 0.045, "mean_absolute_difference_as_percent_of_the_mean_size": 18.3, "mean_absolute_difference_in_changes_between_members_as_percent_of_their_mean_size": 242.9}, "RPBE against r²SCAN": {"on_each_member's_sign": {"agree": 2, "disagree": 0}, "on_each_pair's_order": {"agree": 1, "disagree": 0}, "mean_difference": 0.075, "mean_absolute_difference_as_percent_of_the_mean_size": 16.1, "mean_absolute_difference_in_changes_between_members_as_percent_of_their_mean_size": 185.7}}}, {"quantity": "activation energy of that mover's dilute flux in the easiest direction less the perfect crystal's, in eV (with the segregation energy counted)", "methods_and_checks": ["r²SCAN forms and saddles in the DFT code, from a learned potential's search, with the other methods as single points on those structures, scaled to their own lattices. They're at 0 K, with one defect in a small periodic cell. Each migration barrier counts from the lowest state in its own cell, so an interface that binds the mover can have a higher one than the crystal and still carry more. A migration barrier leaves out the cost of forming the defect. Antisites weren't sought beside a guest, while one of the host's own defects stands for any small group that was found with that atom less or more. Guests weren't tried inside the liner or cap. This sort missed its lab check, of activation energies along wires' interfaces. Differences between liners or caps were off by 0.39 eV, or 128% of their measured size. Real liners and caps are often amorphous, and ours are crystals. "], "members": [{"member": "coincidence interface of IrAl(110) with O-terminated α-quartz SiO2(0001)", "note": "The clean interface already has Ir on sites of the crystal's Al (1.3 to 1.4 Å from the plane). Sites here are named by their atoms in the clean cell. So a guest or vacancy in such an atom's place is really on the other sublattice, and its binding includes that antisite's removal, while the other element in its place restores the crystal's order.", "r²SCAN": 1.25, "PBEsol": 1.2, "RPBE": 1.14}, {"member": "coincidence interface of IrAl(110) with Ta-terminated WC-type TaN(0001)", "note": "Its vacancy lies about as far above the perfect crystal's in the second layer as in the first, for a reason that we haven't traced.", "r²SCAN": 0.47, "PBEsol": 0.34, "RPBE": 0.34}], "agreement": {"margin": 0.05, "all methods": {"on_each_member's_sign": {"agree": 2, "disagree": 0}, "on_each_pair's_order": {"agree": 1, "disagree": 0}}, "PBEsol against r²SCAN": {"on_each_member's_sign": {"agree": 2, "disagree": 0}, "on_each_pair's_order": {"agree": 1, "disagree": 0}, "mean_difference": -0.09, "mean_absolute_difference_as_percent_of_the_mean_size": 10.5, "mean_absolute_difference_in_changes_between_members_as_percent_of_their_mean_size": 10.3}, "RPBE against r²SCAN": {"on_each_member's_sign": {"agree": 2, "disagree": 0}, "on_each_pair's_order": {"agree": 1, "disagree": 0}, "mean_difference": -0.12, "mean_absolute_difference_as_percent_of_the_mean_size": 14.0, "mean_absolute_difference_in_changes_between_members_as_percent_of_their_mean_size": 2.6}}}]}